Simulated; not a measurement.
{"property": "binding of a point defect to a dislocation", "host": "Rh", "host_structure": "fcc", "dislocation": "1/2⟨110⟩ 60° dislocation", "burgers_vector": "1/2⟨110⟩, 2.67 Å long", "line": "⟨110⟩", "glide_plane": "{111}", "defect": "interstitial S", "series": ["Interstitials at the 1/2⟨110⟩ 60° dislocation in Rh, by defect", "Interstitial S at the dislocations of Rh, by dislocation", "Interstitial S at the 1/2⟨110⟩ 60° dislocation in fcc elements, by host"], "definition": "The defect's energy in the perfect crystal less that at its best place found at the core, each over the same cell without it, so that a positive value means attraction. The defect is defined by the atoms added and removed, and may take any shape.", "cell": "A periodic cell of 630 atoms, 8.0 Å long along the line, has two straight dislocations of opposite sign. Each lies 24 Å from the nearest other, and the cell was strained to cancel its mean normal stresses across the line, which leaves shear stresses of up to 1.8 GPa. Like dislocations repeat every 41 Å on a glide plane, which makes a split or spread core narrower than a lone one. One dislocation takes the defect.", "method": "Plane-wave PAW DFT in our DFT code, at 0 K, with no vibrations or spin–orbit coupling. Every run has a cutoff of 330 eV (the middle of its fade, and below the program's default for many elements), with our DFT code's larger frozen core for Rh, and Gaussian smearing of 0.25 eV. PBEsol relaxed the structures, at its own lattice. The values in r²SCAN and RPBE are single points on those, scaled to each one's own volume. Each supercell's energy follows our DFT code's search for lower electronic states, magnetic ones included. The reference is a perfect supercell of 243 atoms with the same length along the line. Forces are under 0.02 eV/Å, with the atoms over 11 Å across the line from the defect held, on a 1×1×2 k-mesh that is shifted by a quarter step. Half-shifted meshes of 2×3×8 and 3×3×8 in the two cells, run from the same moments with no new search, change PBEsol's binding by +0.07 eV, which is added to each method's value. They also decide between places within 0.08 eV.", "search": "At the core the learned potential PET-MAD made 72 relaxations, from unlike hollows and other places and from random leaps. DFT relaxed 1 structures: the lowest of those. The perfect crystal was searched likewise, with 1 in DFT.", "known_errors": "This kind of calculation narrowly missed its check against measurements. r²SCAN gave 9 of 13 bindings within a factor of 1.5 (median error 18%), while H in Al, N in Fe, O in Ta and Ag in Al were 36 to 70% too weak. Differences between like cases had 13 of 16 signs right, but a median error of 53%, where 50% was allowed. That covers only the hosts Al, Fe, Ni, Cu, Ag, Ta and W. In a test with embedded-atom potentials, this cell bound a vacancy 15% more strongly in Al and 26% more strongly in Cu than a cell over twice as wide. In 5 DFT repeats, a line at least half as long again changed the binding by 0.015 eV (3%) on average. In 11 random cases, a search twice as wide and from another seed changed none by over 0.03 eV (3%). On nine bindings in Al, Cu, Mo and W, eight of them in smaller cells, r²SCAN in VASP differed by 0.012 eV (2%) on average, and by at most 0.035 eV (9%). On 27 in Al, Nb and Ta it differed by 0.029 eV (4%) on average, and most for Fe, whose moments differed too: by 0.12 eV (14%) in Ta, and by 0.23 eV in Nb, where our DFT code found no binding. In 58 tests of r²SCAN, PBEsol and RPBE on small cells, these settings gave forces within 0.5% of those at 600 eV with the default cores.", "binding_energy_eV": {"PBEsol": 2.09, "r²SCAN": 2.03, "RPBE": 1.81}, "agreement": "All find attraction. They span 0.28 eV, or 14% of their mean size.", "structures_in_PBEsol": {"about": "Of the main states. Atoms are given in Å from the guest, with z along the line, and at the core y normal to {111}. The crystal's nearest neighbours are 2.67 Å apart. An interstitial's clean site is the six nearest atoms of the clean cell. A Löwdin charge depends on its basis, and suits only a comparison of the two places.", "clean_core": {"atoms_unlike_the_crystal's_by_common_neighbour_analysis_in_2.67_ang_of_line": {"hcp": 7, "other": 3}}, "at_the_core": {"ang_from_the_core's_middle": 4.8, "side": "away from the extra half-plane (stretched)", "clean_site's_Voronoi_volume_percent_over_the_crystal's": 5.6, "nearest_atoms": "6 Rh at 2.14–2.33 Å", "host_atoms_that_moved_over_0.3_bonds": 0, "Lowdin_charge_e": 0.34, "moment_added_to_the_cell_muB": 0.0, "atoms": ["S 0.00 0.00 0.00", "Rh -1.33 -0.93 1.39", "Rh 0.86 1.38 -1.42", "Rh 1.95 -0.95 -0.07", "Rh -1.27 -0.92 -1.50", "Rh 0.82 1.38 1.49", "Rh -1.85 1.41 0.02", "Rh -0.86 -3.11 -0.13", "Rh 1.71 -0.89 2.63", "Rh 1.71 -0.88 -2.76", "Rh -1.79 1.39 -2.68", "Rh -0.08 3.52 0.11", "Rh -1.79 1.40 2.72", "Rh 3.30 1.32 0.10", "Rh 1.34 -3.11 1.18", "Rh -3.62 -0.71 -0.06", "Rh 1.33 -3.11 -1.49"]}, "in_the_perfect_crystal": {"nearest_atoms": "6 Rh at 2.12–2.13 Å", "host_atoms_that_moved_over_0.3_bonds": 0, "Lowdin_charge_e": 0.47, "moment_added_to_the_cell_muB": 0.0, "atoms": ["S 0.00 0.00 0.00", "Rh 0.88 1.24 -1.48", "Rh -0.87 -1.24 -1.48", "Rh -0.87 -1.24 1.48", "Rh 0.87 1.24 1.48", "Rh 1.74 -1.23 0.00", "Rh -1.74 1.23 0.00", "Rh -1.57 1.11 -2.69", "Rh 1.57 -1.11 2.70", "Rh 1.58 -1.12 -2.70", "Rh -1.58 1.12 2.70", "Rh -3.15 -1.11 0.00", "Rh 3.15 1.11 0.00", "Rh 0.00 -3.34 0.00", "Rh 0.00 3.34 0.00"]}}, "run_times": ["PBEsol relaxation of the host alone in the dipole's cell, with a search for lower electronic states, in our DFT code (630 atoms): 153 s on one H200.", "a search of a defect's sites and shapes, with the learned potential PET-MAD, 2 runs (243 to 630 atoms): 371 to 503 s each on 16 vCPUs (AMD EPYC).", "PBEsol relaxation of the defect in the dipole's cell, with a search for lower electronic states, in our DFT code (631 atoms): 142 s on one H200.", "PBEsol single point of the host alone in the dipole's cell, on a finer mesh, in our DFT code (630 atoms): 138 s on one H200.", "PBEsol single point of the defect in the dipole's cell, on a finer mesh, in our DFT code (631 atoms): 137 s on one H200.", "r²SCAN single point of the defect in the dipole's cell, with a search for lower electronic states, in our DFT code (631 atoms): 246 s on one H200.", "r²SCAN single point of the host alone in the dipole's cell, with a search for lower electronic states, in our DFT code (630 atoms): 235 s on one H200.", "RPBE single point of the defect in the dipole's cell, with a search for lower electronic states, in our DFT code (631 atoms): 141 s on one H200.", "RPBE single point of the host alone in the dipole's cell, with a search for lower electronic states, in our DFT code (630 atoms): 135 s on one H200.", "PBEsol relaxation of the host alone in the perfect supercell, with a search for lower electronic states, in our DFT code (243 atoms): 627 s on 16 vCPUs (AMD EPYC).", "PBEsol relaxation of the defect in the perfect supercell, with a search for lower electronic states, in our DFT code (244 atoms): 531 s on 16 vCPUs (AMD EPYC).", "PBEsol single point of the host alone in the perfect supercell, on a finer mesh, in our DFT code (243 atoms): 26 s on one H100.", "PBEsol single point of the defect in the perfect supercell, on a finer mesh, in our DFT code (244 atoms): 25 s on one H200.", "r²SCAN single point of the defect in the perfect supercell, with a search for lower electronic states, in our DFT code (244 atoms): 940 s on 16 vCPUs (AMD EPYC).", "r²SCAN single point of the host alone in the perfect supercell, with a search for lower electronic states, in our DFT code (243 atoms): 1,103 s on 16 vCPUs (AMD EPYC).", "RPBE single point of the defect in the perfect supercell, with a search for lower electronic states, in our DFT code (244 atoms): 516 s on 16 vCPUs (AMD EPYC).", "RPBE single point of the host alone in the perfect supercell, with a search for lower electronic states, in our DFT code (243 atoms): 514 s on 16 vCPUs (AMD EPYC)."]}